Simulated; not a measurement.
{"formula": "RaSrTa2O7", "space_group": "Immm", "property": "Bader charges", "method": {"name": "r²SCAN, with Bader's analysis of the density", "program": "our DFT code", "known_error": "In our tests on over 100 crystals, our DFT code's and VASP's mean charges of an element differed by 0.01 e in the median, and by about 0.3 e at most, in perchlorates, where our DFT code's match a calculation with all the electrons."}, "notes": ["Sites are numbered by element in the order of the structure's list, and are given only where an element's atoms differ by 0.05 e or more.", "A Bader charge is not an oxidation state: in a salt it's usually smaller, and in an alloy it also counts how the atoms share the space.", "Our own script averages the atoms' charges, and gives any maximum of the density on a bond between two like atoms of a non-metal or metalloid to those atoms.", "The values leave out spin–orbit coupling.", "The remaining notes are on the crystal's structure and ground state.", "Nearly all the compounds of Ra from which the hull is built are copies of like elements' compounds, so a missing competing phase is likelier than usual.", "The gap in r²SCAN is typically 20 to 30% too narrow, by our tests."], "values": {"mean_charges_e": {"Ra": 1.68, "Sr": 1.64, "Ta": 3.01, "O": -1.33}, "charges_of_unlike_sites_e": {"O1": -1.4, "O2": -1.32, "O3": -1.34, "O4": -1.34, "O5": -1.3}, "mean_basin_volumes_Å3": {"Ra": 28.6, "Sr": 15.4, "Ta": 9.1, "O": 14.4}}, "structure": {"cell": {"a": 3.999, "b": 7.877, "c": 20.701}, "sites": [["Ra", "4i", 0, 0, 0.2364], ["Sr", "2a", 0, 0, 0], ["Sr", "2d", 0.5, 0, 0.5], ["Ta", "8l", 0, 0.2513, 0.3995], ["O", "4h", 0, 0.2159, 0.5], ["O", "4i", 0, 0, 0.3924], ["O", "4j", 0.5, 0, 0.0791], ["O", "8l", 0, 0.2464, 0.0905], ["O", "8l", 0, 0.2913, 0.3108]], "relaxed_in": "r²SCAN", "starting_structure": "a guess, made by putting other elements into another crystal's structure, with its cell estimated from like compounds, by learned potentials and a fit to DFT's volumes"}, "ground_state": {"method": "r²SCAN", "program": "our DFT code", "energy_above_hull_meV_per_atom": 0, "magnetic_order": "none"}, "run_times": {"this_property": ["Our DFT code, r²SCAN single point with Bader charges (22 atoms, 120 k-points): 50 s on 4 vCPUs (Intel Xeon)."]}}